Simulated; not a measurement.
{"material": "Pm-3m FeNi₃(110) on P2/c NiWO₄(120)", "family": "metals on semiconductors and insulators", "design": {"substrate": "NiWO4", "film": "FeNi3", "fit": 1}, "method": "One abrupt interface between two stoichiometric slabs in vacuum, at 0 K, with the film strained to the substrate. Indices are on the axes of each space group's standard setting. Each crystal was relaxed beforehand in r²SCAN+rVV10 in VASP. The learned potential PET-MAD ranked its faces and endings, and with D3 chose the arrangement, and but for magnetic metals and some other magnets set the film's thinning and inner displacements and each slab's far face, which DFT holds as they are. r²SCAN+rVV10 in our DFT code (PAW, 480 eV, dipole correction) relaxed up to 6 Å on each side of the interface, and the same atoms of each slab alone, for up to three pairs of endings. The values are those of the pair with the highest work of separation less the cost of its two cuts, which is the potential's less what the bare slabs gain in DFT. Band edges are those of the unstrained bulk crystals in HSE06, plus any spin–orbit shift from r²SCAN in VASP, lined up by the atoms' potentials in each slab's middle, and followed to the interface along any field there.", "check_against_measurements": {"summary": "The barriers were compared with published measurements on 249 pairs, whatever face was measured and with a pair's two barriers related by its measured gap, and were 0.45 eV off for electrons and 0.53 for holes (root mean square), with the largest misses on wide gaps. Their differences between two substrates under one metal beat predicting none, though for electrons only narrowly without the gaps of over 5 eV, but those between two metals on one substrate didn't: they were 0.44 eV off against 0.38, though 70% of those measured at 0.2 eV or more had the right sign. The works were compared with those of 62 pairs, mostly from liquid drops on ceramics or glass and then raised by 28% (the median by which the solid metals' calculated surface energies exceed their liquids' measured surface tensions), and were 0.76 J/m² too high on average, most of all on nitrides, SiC and diamond, and their differences were worse than predicting none (1.04 against 0.54 J/m²). The dipole is unchecked. Where two metals' barriers were calculated to differ by 0.65 eV or more, the measured difference was typically a third of that, so a ranking of metals is the calculation's, and may not hold in real contacts. The 25 electron barriers that were calculated at 0.6 eV or less, with 1.5 eV or more for holes, were 0.5 eV too low on average. About a fifth of the library was added after this comparison: most of its magnets, ordered alloys and semimetals, every crystal of over 24 atoms, and those with Pr, Nd or a noble gas. Eleven electron barriers with those metals, seven of them Cr's, were then 0.77 eV off, or 0.43 without Cr on BN, which was 2.2 eV too low. Three more were stopped unfinished.", "properties": {"electron barrier": {"bar": "missed, with an error in a change of substrate of 0.63 eV, against a bar of 0.40 and 1.31 for predicting no change", "least_change_taken_as_resolved": "0.65 eV"}, "hole barrier": {"bar": "missed, with an error in a change of substrate of 0.80 eV, against a bar of 0.40 and 1.71 for predicting no change", "least_change_taken_as_resolved": "0.8 eV"}}, "failed": {"a barrier's change between two metals on one substrate": "an error of 0.44 eV, against a bar of 0.40 and 0.38 for predicting no change", "work of separation": "an error in a change of 1.04 J/m², against a bar of 0.45 and 0.54 for predicting no change"}}, "known_limit": "Against measurements of liquid metals on crystals with a gap, this method's works of separation did worse than predicting no change. They are those of ideal, clean faces, and can be many times the measured ones, above all on diamond, SiC and nitrides.", "warnings": ["HSE06 can miss a magnet's gap by over 1 eV. It makes those of iron(III)'s and chromium(III)'s oxides too wide, and those of manganese(II)'s compounds too narrow.", "Only one relative direction of the two magnets' spins was tried.", "Nothing tests how far the two crystals would react in time, or whether this interface could be grown. Other faces, endings or oxygen contents can give very different values."], "caution": "Some of these results are doubtful; see the notes after them.", "substrate": {"formula": "NiWO4", "space_group": "P2/c", "lattice_lengths_A": [4.557, 5.634, 4.89], "face": "(120)", "cells_in_the_ending": 1, "outer_planes_before_relaxing": "Ni, O₂ at 0.4 Å, WO at 1.4 Å, O₃ at 1.7 Å (the cut goes through a plane of O₄, and leaves it partly filled, with O₂)", "on_the_relaxed_bare_face": "each element's outermost atom lies at a depth of 0.0 Å for O, 0.6 Å for Ni and 1.3 Å for W", "hse06_gap_eV": 3.89, "r2scan_rvv10_gap_without_spin_orbit_coupling_eV": 2.11, "spin_orbit_coupling_included": false, "bare_ionisation_energy_eV": 8.2, "bare_electron_affinity_eV": 4.31}, "film": {"formula": "FeNi3", "space_group": "Pm-3m", "lattice_lengths_A": [3.505, 3.505, 3.505], "face": "(110)", "cells_in_the_ending": 1, "outer_planes_before_relaxing": "FeNi, Ni₂ at 1.2 Å, FeNi at 2.5 Å", "on_the_relaxed_bare_face": "each element's outermost atom lies at a depth of 0.0 Å for Fe and 0.0 Å for Ni", "note": "The lattice lengths are the unstrained crystal's, and the bare levels the strained film's.", "bare_work_function_eV": 4.15}, "fit": "3 cells of FeNi₃(110) on 1 of NiWO₄(120), with [1-10] along [001], in 52.4 Å² and 156 atoms; the film is strained by +1.9% and −1.4% in the plane and −0.3% along its normal", "values": {"electron_barrier_eV": 1.0, "hole_barrier_eV": 2.89, "work_of_separation_J_per_m2": 1.46, "shortest_distance_across_A": 1.87, "interface_dipole_eV": -1.16}, "standard_errors": {"electron_barrier_eV": 0.04, "hole_barrier_eV": 0.04, "interface_dipole_eV": 0.19, "shortest_distance_across_A": 0.01}, "definitions": {"electron_barrier_eV": "The substrate's conduction edge less the Fermi level.", "hole_barrier_eV": "The Fermi level less the substrate's valence edge.", "work_of_separation_J_per_m2": "The energy to part the interface into two relaxed slabs, with the film still strained.", "shortest_distance_across_A": "The shortest distance between an atom of the substrate and one of the film.", "interface_dipole_eV": "How far joining raises the film's levels against the substrate's, from where a common vacuum level puts them.", "standard_errors": "Rough allowances for tied endings, a field in a slab, charge in r²SCAN's bands or a semimetal's gap on the k-mesh. They aren't statistical, and leave out the method's own error."}, "search": ["the learned potential PET-MAD, with D3's dispersion, relaxed 32 placings of 2 pairs of endings, and has a work of separation of 1.49 J/m² for this one", "NiWO₄ ends, before relaxing and in one cell of its face, in Ni, O₂ at 0.4 Å, WO at 1.4 Å, O₃ at 1.7 Å (the cut goes through a plane of O₄, and leaves it partly filled, with O₂)", "FeNi₃ ends, before relaxing and in one cell of its face, in FeNi, Ni₂ at 1.2 Å, FeNi at 2.5 Å", "the potential has no spin, and was given Mg in place of Ni and Cr in place of Fe", "in the search, ferromagnetic FeNi₃ kept its bulk's structure throughout"], "other_endings": ["in the same DFT with FeNi₃ ending in Ni₂, FeNi at 1.2 Å, Ni₂ at 2.5 Å, which ranks 0.03 J/m² behind: electron barrier 0.91 eV, hole barrier 2.97 eV, dipole −0.77 eV and work of separation 1.46 J/m², with a bare work function of 4.46 eV for FeNi₃ and Ni–O nearest across (its joined cell's furthest atom, of O, moved 1.07 Å; less sure, for the start of a reaction or of mixing)", "another pair of endings ties with the first, in this ranking or in the potential's alone, so its values could have come first"], "bonding": "shortest distance across 1.87 Å (Fe–O, the film's atom first); contacts within 1.17 times their covalent radii and 0.7 Å of both atoms' shortest: Fe–O 5.7 per nm² at 1.87–2.00 Å, Ni–Ni 5.7 per nm² at 2.41–2.58 Å, Fe–Ni 1.9 per nm² at 2.50 Å, Ni–W 1.9 per nm² at 3.05 Å", "magnetism": ["bulk NiWO₄ is antiferromagnetic, with 1.6 µB on Ni, which came lowest from 7 collinear starts in VASP's r²SCAN before it was relaxed, by 11 meV for each magnetic atom; longer and non-collinear orders weren't tried, and the real crystal's may differ", "in our DFT code's spheres, which differ from VASP's, its magnetic atoms nearest the interface have 1.1 µB on Ni, against 1.6 µB on Ni at the bare face; inside the slab they have 1.6 µB on Ni", "NiWO₄'s cells are counted as magnetic ones, and its slab's moments needn't cancel", "NiWO₄'s edges leave out spin–orbit coupling", "with spins started as in the bulk, the joined cell has 79.4 µB, and its parts 80.9"], "moments_of_the_structures_atoms_bohr_magnetons": [-1.59, -0.04, -0.05, -0.01, -0.03, 0.03, 0.02, -0.04, 0.0, 1.65, 0.02, -0.1, 0.02, -0.07, -1.64, 0.0, 0.02, -0.05, -0.07, 0.03, -0.0, -1.64, -0.05, 0.02, -0.03, 0.04, 1.63, -0.0, -0.02, 0.06, 0.05, -0.02, -0.0, 1.63, 0.06, -0.02, 0.02, -0.05, -1.62, -0.0, 0.02, -0.05, -0.06, 0.02, -0.0, -1.62, -0.05, 0.02, -0.02, 0.06, 1.62, -0.0, -0.02, 0.05, 0.05, -0.02, -0.0, 1.62, 0.06, -0.02, 0.02, -0.06, -1.62, -0.0, 0.02, -0.05, -0.06, 0.02, 0.0, -1.62, -0.05, 0.02, -0.02, 0.06, 1.62, 0.01, -0.03, 0.06, 0.05, -0.02, 0.0, 1.61, 0.06, -0.04, 0.01, -0.02, -1.55, 0.0, 0.01, -0.01, 0.03, 0.03, -0.05, 0.04, 0.06, 1.12, 0.93, 0.93, 3.16, 0.81, 0.82, 0.82, 3.17, 0.82, 0.83, 0.82, 3.17, 0.82, 0.82, 0.8, 3.12, 0.81, 0.85, 0.8, 2.97, 0.85, 0.93, 0.93, 3.16, 0.81, 0.82, 0.82, 3.17, 0.82, 0.82, 0.82, 3.17, 0.82, 0.82, 0.82, 3.12, 0.79, 0.83, 0.8, 2.82, 0.82, 0.92, 0.93, 3.16, 0.8, 0.82, 0.82, 3.17, 0.82, 0.82, 0.82, 3.16, 0.82, 0.83, 0.81, 3.12, 0.79, 0.83, 0.81, 3.14, 0.91], "structure": {"cell_A": [[4.89, 0.0, 0.0], [-0.04, 10.714, 0.0], [0.0, 0.0, 46.08]], "symbols": "Ni O O W O O O O W Ni O O O O Ni W O O O O W Ni O O O O Ni W O O O O W Ni O O O O Ni W O O O O W Ni O O O O Ni W O O O O W Ni O O O O Ni W O O O O W Ni O O O O Ni W O O O O W Ni O O O O Ni W O O O O W O O Ni Ni Ni Fe Ni Ni Ni Fe Ni Ni Ni Fe Ni Ni Ni Fe Ni Ni Ni Fe Ni Ni Ni Fe Ni Ni Ni Fe Ni Ni Ni Fe Ni Ni Ni Fe Ni Ni Ni Fe Ni Ni Ni Fe Ni Ni Ni Fe Ni Ni Ni Fe Ni Ni Ni Fe Ni Ni Ni Fe Ni", "substrate_atoms": 96, "positions_from_the_learned_potential_A": [[0.63, 6.97, 7.47], [4.35, 8.46, 7.02], [0.71, 5.12, 6.91], [1.45, 4.07, 8.15], [3.06, 4.76, 8.32], [1.53, 2.33, 7.86], [2.76, 10.48, 8.17], [2.13, 7.77, 8.46], [3.61, 9.0, 8.55], [1.27, 0.72, 9.11], [4.43, 1.65, 9.6], [4.68, 7.12, 9.38], [0.29, 9.59, 9.43], [0.57, 4.39, 9.69], [3.75, 5.43, 10.06], [1.25, 7.89, 10.41], [2.78, 8.95, 10.53], [2.01, 6.32, 10.8], [2.96, 3.68, 10.84], [2.14, 1.02, 10.96], [3.71, 2.07, 11.13], [1.26, 4.47, 11.65], [4.43, 5.59, 12.02], [4.61, 0.38, 12.02], [0.37, 2.72, 12.05], [0.45, 8.31, 11.94], [3.64, 9.37, 12.4], [1.25, 1.06, 12.92], [2.82, 2.13, 13.11], [1.98, 10.17, 13.25], [2.91, 7.6, 13.26], [2.11, 4.93, 13.4], [3.68, 6.0, 13.59], [1.22, 8.42, 14.0], [4.42, 9.46, 14.41], [4.56, 4.28, 14.44], [0.35, 6.65, 14.46], [0.49, 1.48, 14.5], [3.69, 2.51, 14.9], [1.23, 4.93, 15.31], [2.8, 6.01, 15.5], [2.0, 3.34, 15.65], [2.93, 0.76, 15.65], [2.09, 8.8, 15.79], [3.66, 9.88, 15.99], [1.24, 1.58, 16.4], [4.44, 2.62, 16.8], [4.54, 8.16, 16.83], [0.33, 10.53, 16.86], [0.47, 5.35, 16.89], [3.67, 6.39, 17.29], [1.21, 8.81, 17.71], [2.78, 9.88, 17.9], [1.98, 7.21, 18.04], [2.91, 4.64, 18.05], [2.11, 1.96, 18.19], [3.68, 3.04, 18.38], [1.22, 5.46, 18.8], [4.42, 6.5, 19.2], [4.56, 1.32, 19.23], [0.35, 3.69, 19.26], [0.45, 9.23, 19.29], [3.65, 10.26, 19.69], [1.23, 1.97, 20.1], [2.8, 3.05, 20.29], [2.0, 0.37, 20.44], [2.89, 8.51, 20.44], [2.09, 5.84, 20.59], [3.66, 6.92, 20.75], [1.19, 9.3, 21.17], [4.39, 10.41, 21.63], [4.56, 5.21, 21.65], [0.3, 7.56, 21.65], [0.51, 2.4, 21.71], [3.68, 3.48, 22.04], [1.23, 5.84, 22.54], [2.78, 6.92, 22.71], [2.03, 4.29, 22.97], [2.92, 1.75, 22.92], [2.07, 9.7, 22.97], [3.68, 0.16, 23.17], [1.26, 2.59, 23.88], [4.57, 3.77, 24.38], [4.51, 9.03, 24.01], [0.29, 0.74, 24.08], [0.5, 6.33, 24.07], [3.69, 7.22, 24.46], [1.24, 9.57, 24.75], [2.68, 0.14, 25.01], [2.1, 8.15, 25.32], [4.0, 5.81, 26.42], [2.35, 3.15, 25.9], [3.96, 3.9, 26.1], [0.09, 2.24, 26.29], [0.35, 10.05, 26.34], [3.73, 0.74, 26.46], [3.76, 0.78, 39.17], [1.31, 0.78, 39.17], [0.06, 9.71, 37.94], [2.5, 9.71, 37.94], [1.31, 0.78, 36.7], [3.76, 0.78, 36.7], [2.5, 9.71, 35.47], [0.06, 9.71, 35.47], [3.76, 0.78, 34.23], [1.31, 0.78, 34.23], [0.06, 9.71, 33.0], [2.5, 9.71, 33.0], [1.31, 0.78, 31.76], [3.76, 0.78, 31.76], [2.5, 9.71, 30.53], [0.06, 9.71, 30.53], [3.76, 0.78, 29.29], [1.31, 0.78, 29.29], [0.06, 9.71, 28.06], [2.5, 9.71, 28.06], [3.74, 4.35, 39.17], [1.3, 4.35, 39.17], [0.08, 2.57, 37.94], [2.53, 2.57, 37.94], [1.3, 4.35, 36.7], [3.74, 4.35, 36.7], [2.53, 2.57, 35.47], [0.08, 2.57, 35.47], [3.74, 4.35, 34.23], [1.3, 4.35, 34.23], [0.08, 2.57, 33.0], [2.53, 2.57, 33.0], [1.3, 4.35, 31.76], [3.74, 4.35, 31.76], [2.53, 2.57, 30.53], [0.08, 2.57, 30.53], [3.74, 4.35, 29.29], [1.3, 4.35, 29.29], [0.08, 2.57, 28.06], [2.53, 2.57, 28.06], [3.73, 7.92, 39.17], [1.28, 7.92, 39.17], [0.07, 6.14, 37.94], [2.51, 6.14, 37.94], [1.28, 7.92, 36.7], [3.73, 7.92, 36.7], [2.51, 6.14, 35.47], [0.07, 6.14, 35.47], [3.73, 7.92, 34.23], [1.28, 7.92, 34.23], [0.07, 6.14, 33.0], [2.51, 6.14, 33.0], [1.28, 7.92, 31.76], [3.73, 7.92, 31.76], [2.51, 6.14, 30.53], [0.07, 6.14, 30.53], [3.73, 7.92, 29.29], [1.28, 7.92, 29.29], [0.07, 6.14, 28.06], [2.51, 6.14, 28.06]], "relaxed_positions_A": [[0.63, 6.97, 7.47], [4.35, 8.46, 7.02], [0.71, 5.12, 6.91], [1.45, 4.07, 8.15], [3.06, 4.76, 8.32], [1.53, 2.33, 7.86], [2.76, 10.48, 8.17], [2.13, 7.77, 8.46], [3.61, 9.0, 8.55], [1.27, 0.72, 9.11], [4.43, 1.65, 9.6], [4.68, 7.12, 9.38], [0.29, 9.59, 9.43], [0.57, 4.39, 9.69], [3.75, 5.43, 10.06], [1.25, 7.89, 10.41], [2.78, 8.95, 10.53], [2.01, 6.32, 10.8], [2.96, 3.68, 10.84], [2.14, 1.02, 10.96], [3.71, 2.07, 11.13], [1.26, 4.47, 11.65], [4.43, 5.59, 12.02], [4.61, 0.38, 12.02], [0.37, 2.72, 12.05], [0.45, 8.31, 11.94], [3.64, 9.37, 12.4], [1.25, 1.06, 12.92], [2.82, 2.13, 13.11], [1.98, 10.17, 13.25], [2.91, 7.6, 13.26], [2.11, 4.93, 13.4], [3.68, 6.0, 13.59], [1.22, 8.42, 14.0], [4.42, 9.46, 14.41], [4.56, 4.28, 14.44], [0.35, 6.65, 14.46], [0.49, 1.48, 14.5], [3.69, 2.51, 14.9], [1.23, 4.93, 15.31], [2.8, 6.01, 15.5], [2.0, 3.34, 15.65], [2.93, 0.76, 15.65], [2.09, 8.8, 15.79], [3.66, 9.88, 15.99], [1.24, 1.58, 16.4], [4.44, 2.62, 16.8], [4.54, 8.16, 16.83], [0.33, 10.53, 16.86], [0.47, 5.35, 16.89], [3.67, 6.39, 17.29], [1.21, 8.81, 17.71], [2.78, 9.88, 17.9], [1.98, 7.21, 18.04], [2.91, 4.64, 18.05], [2.11, 1.96, 18.19], [3.68, 3.04, 18.38], [1.22, 5.46, 18.8], [4.42, 6.5, 19.2], [4.56, 1.32, 19.23], [0.35, 3.69, 19.26], [0.45, 9.23, 19.29], [3.65, 10.26, 19.69], [1.23, 1.97, 20.1], [2.8, 3.05, 20.29], [2.0, 0.37, 20.44], [2.89, 8.51, 20.44], [2.09, 5.84, 20.59], [3.66, 6.91, 20.77], [1.21, 9.35, 21.19], [4.42, 10.41, 21.59], [4.56, 5.21, 21.62], [0.34, 7.58, 21.63], [0.49, 2.42, 21.69], [3.69, 3.47, 22.1], [1.21, 5.88, 22.53], [2.79, 6.93, 22.72], [2.02, 4.3, 22.89], [2.95, 1.73, 22.88], [2.13, 9.73, 22.97], [3.75, 0.14, 23.19], [1.26, 2.58, 23.61], [4.5, 3.67, 24.04], [4.59, 9.08, 23.99], [0.41, 0.77, 24.02], [0.43, 6.34, 24.04], [3.72, 7.33, 24.45], [1.32, 9.66, 24.82], [2.82, 0.15, 25.08], [2.16, 8.16, 25.26], [3.82, 5.59, 26.24], [2.1, 3.3, 25.5], [3.78, 3.78, 25.69], [-0.27, 2.19, 26.2], [0.45, 10.04, 26.38], [3.64, 0.6, 26.84], [3.72, 0.73, 39.1], [1.27, 0.73, 39.1], [0.02, 9.66, 37.87], [2.46, 9.66, 37.87], [1.27, 0.73, 36.63], [3.72, 0.73, 36.63], [2.46, 9.66, 35.4], [0.02, 9.66, 35.4], [3.72, 0.73, 34.16], [1.27, 0.73, 34.16], [0.01, 9.66, 32.94], [2.46, 9.66, 32.93], [1.26, 0.73, 31.71], [3.71, 0.73, 31.71], [2.45, 9.64, 30.46], [0.01, 9.64, 30.5], [3.7, 0.74, 29.24], [1.24, 0.73, 29.25], [-0.01, 9.61, 28.14], [2.46, 9.62, 28.13], [3.7, 4.3, 39.1], [1.26, 4.3, 39.1], [0.04, 2.52, 37.87], [2.49, 2.52, 37.87], [1.26, 4.3, 36.63], [3.7, 4.3, 36.63], [2.49, 2.52, 35.4], [0.04, 2.52, 35.4], [3.7, 4.3, 34.16], [1.26, 4.3, 34.16], [0.04, 2.52, 32.93], [2.49, 2.52, 32.93], [1.25, 4.31, 31.71], [3.7, 4.3, 31.71], [2.47, 2.52, 30.46], [0.03, 2.53, 30.47], [3.65, 4.31, 29.26], [1.22, 4.32, 29.22], [-0.0, 2.63, 28.0], [2.43, 2.49, 28.1], [3.69, 7.87, 39.1], [1.25, 7.87, 39.1], [0.03, 6.09, 37.87], [2.48, 6.09, 37.87], [1.25, 7.87, 36.63], [3.69, 7.87, 36.63], [2.48, 6.09, 35.4], [0.03, 6.09, 35.4], [3.69, 7.87, 34.16], [1.25, 7.87, 34.16], [0.03, 6.09, 32.92], [2.47, 6.09, 32.93], [1.24, 7.87, 31.71], [3.68, 7.86, 31.71], [2.45, 6.08, 30.45], [0.01, 6.08, 30.45], [3.68, 7.82, 29.21], [1.22, 7.8, 29.21], [-0.03, 5.98, 27.91], [2.43, 6.09, 28.04]], "largest_force_eV_per_A": 0.06}, "notes_on_the_results": {"warnings": ["NiWO₄'s bare levels, and so the dipole, are those of its partly filled plane, and may be far from a real surface's. So may the line-up, where the crystals hardly bond.", "The joined cell has rearranged, moving an atom of O in NiWO₄ by 1.4 Å, and another search could end elsewhere.", "The crystals have begun to react or mix, and the values include that. These atoms have lost at least half of their shortest bonds to their own crystal, and are bonded to the other: 1 O of NiWO₄ (from Ni to Fe)."]}, "run_times": ["structure search with the learned potential PET-MAD and D3 (156 atoms): 604 s on 16 vCPUs (AMD EPYC).", "r²SCAN+rVV10 potentials and edges of a bulk crystal in our DFT code (24 atoms): 18 s on 16 vCPUs (AMD EPYC).", "HSE06 band edges of a bulk crystal in our DFT code (24 atoms): 15 s on 60 vCPUs (AMD EPYC).", "r²SCAN+rVV10 relaxation of a slab in our DFT code, 7 runs (60 to 156 atoms): 211 to 5,000 s each on 16 vCPUs (Intel Xeon).", "r²SCAN+rVV10 single point of a slab in our DFT code, 2 runs (156 atoms): 952 to 1,010 s each on 60 vCPUs (Intel Xeon).", "r²SCAN+rVV10 single point of a slab in our DFT code, 3 runs (60 to 96 atoms): 221 to 398 s each on 16 vCPUs (Intel Xeon)."]}